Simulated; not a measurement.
{"formula": "MnGa5", "space_group": "I4/mcm", "property": "Bader charges", "method": {"name": "r²SCAN, with Bader's analysis of the density", "program": "our DFT code", "known_error": "In our tests on over 100 crystals, our DFT code's and VASP's mean charges of an element differed by 0.01 e in the median, and by about 0.3 e at most, in perchlorates, where our DFT code's match a calculation with all the electrons."}, "notes": ["Sites are numbered by element in the order of the structure's list, and are given only where an element's atoms differ by 0.05 e or more.", "A Bader charge is not an oxidation state: in a salt it's usually smaller, and in an alloy it also counts how the atoms share the space.", "Our own script averages the atoms' charges, and gives any maximum of the density on a bond between two like atoms of a non-metal or metalloid to those atoms.", "Electrons between the atoms, as in an electride, count as an atom's unless the density has a maximum there.", "The remaining notes are on the crystal's structure and ground state.", "r²SCAN can give a metal moments that are too large, or that the real one lacks, and can choose the wrong order."], "structure": {"cell": {"a": 6.44, "c": 9.763}, "sites": [["Mn", "4a", 0, 0, 0.25], ["Ga", "4c", 0, 0, 0], ["Ga", "16l", 0.1541, 0.6541, 0.143]], "relaxed_in": "r²SCAN", "starting_structure": "a guess, made by putting other elements into another crystal's structure, and relaxing or resizing it with learned potentials"}, "values": {"mean_charges_e": {"Mn": 0.16, "Ga": -0.03}, "charges_of_unlike_sites_e": {"Ga1": -0.09, "Ga2": -0.02}, "mean_basin_volumes_Å3": {"Mn": 12.8, "Ga": 17.7}}, "ground_state": {"method": "r²SCAN", "program": "our DFT code", "energy_above_hull_meV_per_atom": 89, "magnetic_order": "antiferromagnetic"}, "run_times": {"this_property": ["Our DFT code, r²SCAN single point with Bader charges (24 atoms, 216 k-points, spin-polarised): 49 s on 16 vCPUs (AMD EPYC)."]}}